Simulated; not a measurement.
{"series": "Pairs of Ga on a site of Mg with a defect on a site of Mg in rock-salt MgO, at the charge 0", "what_changes": "the partner", "about": "These values are gathered from the members' own records, and the series may have further members that aren't given here. A pair of members is compared in the methods that have both. The methods disagree on it if two put it in opposite orders, each by more than any stated margin, and it's otherwise too close to tell if one is within that margin. Signs are counted likewise. A percentage is null where the mean size is within the margin. Agreement between methods doesn't show that they're right.", "quantities": [{"quantity": "the relaxation volume, in Å³", "methods_and_checks": ["Plane-wave PAW DFT, from supercells' stresses, with each method on its own lattice. Against measurements, and as a share of their mean size, HSE06 missed the volumes of 12 dopants in Si, Ge, GaAs and diamond by 20% on average, the pressure shifts of 16 levels in Si, Ge, GaAs and InP by 19%, and the traceless dipoles of 6 defects in Si and diamond by 26%, with every clear sign right. Most of those levels' shifts are largely the band's own. No other host was checked, and so no oxide or nitride."], "members": [{"member": "Al on a site of Mg", "HSE06": 9.9, "DD-r²SCAN": 9.9, "r²SCAN": 9.7}, {"member": "B on a site of Mg", "HSE06": 14.1, "DD-r²SCAN": 13.6, "r²SCAN": 13.8}, {"member": "Ga on a site of Mg", "HSE06": 12.5, "DD-r²SCAN": 12.2, "r²SCAN": 12.3}, {"member": "Li on a site of Mg", "HSE06": -2.0, "DD-r²SCAN": -2.1, "r²SCAN": -2.0, "HSEsol": -2.2}, {"member": "Na on a site of Mg", "HSE06": 3.4, "DD-r²SCAN": 3.0, "r²SCAN": 3.3}, {"member": "Sc on a site of Mg", "HSE06": 15.1, "DD-r²SCAN": 14.5, "r²SCAN": 14.7}, {"member": "a vacancy of Mg", "HSE06": -0.1, "DD-r²SCAN": 0.0, "HSEsol": -0.5}], "agreement": {"margin": 0.7, "all methods": {"on_each_member's_sign": {"agree": 6, "disagree": 0, "too_close_to_tell": 1}, "on_each_pair's_order": {"agree": 21, "disagree": 0}}, "DD-r²SCAN against HSE06": {"on_each_member's_sign": {"agree": 6, "disagree": 0, "too_close_to_tell": 1}, "on_each_pair's_order": {"agree": 21, "disagree": 0}, "mean_difference": -0.257, "mean_absolute_difference_as_percent_of_the_mean_size": 3.5, "mean_absolute_difference_in_changes_between_members_as_percent_of_their_mean_size": 3.8}, "r²SCAN against HSE06": {"on_each_member's_sign": {"agree": 6, "disagree": 0}, "on_each_pair's_order": {"agree": 15, "disagree": 0}, "mean_difference": -0.2, "mean_absolute_difference_as_percent_of_the_mean_size": 2.1, "mean_absolute_difference_in_changes_between_members_as_percent_of_their_mean_size": 2.2}, "HSEsol against HSE06": {"on_each_member's_sign": {"agree": 1, "disagree": 0, "too_close_to_tell": 1}, "on_each_pair's_order": {"agree": 1, "disagree": 0}, "mean_difference": -0.3, "mean_absolute_difference_as_percent_of_the_mean_size": 28.6, "mean_absolute_difference_in_changes_between_members_as_percent_of_their_mean_size": 10.5}}}]}